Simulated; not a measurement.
{"property": "migration barrier, by several methods", "host": "C", "host_structure": "diamond-cubic", "defect": "interstitial Zr", "charge": 0, "unpaired_electrons": 0, "definition": "The highest point of the lowest path that was found on which the guest can travel without end in at least one direction, counted from the defect's lowest form (a form is a relaxed local minimum), at a fixed charge and spin. As for diffusion in equilibrium, the path needn't pass through that form, though a guest that starts there has to get out of it first. The guest may take a host atom's site while that atom stays beside it (within 3.3 Å for the lowest form, unless the path has a lower one, and about 4.7 Å on the way, or 0.3 Å more in the larger cell). It leaves out the energy to form the defect, and any trapping at others. That path is r²SCAN's, for travel in all three dimensions. A rough first look in r²SCAN tried the charges +4, +3, +2, +1 and 0, and set aside +3, for which it had no lowest form that held its carriers. This one was taken as the lowest of the rest over part of the gap. It needn't be the stable one at a given Fermi level.", "in_every_method": "The structures are r²SCAN's, in fixed supercells on the host's r²SCAN lattice, and the other methods' values are at those. A method shares the doubts of those that it builds on. There is no zero-point, thermal or spin–orbit term, and the two functionals have no added dispersion term. The values are for supercells with no spin polarisation, and a state with opposite moments on two parts of the defect can be lower.", "check_against_measurements": "The measured barriers were of guests and vacancies, mostly in silicon, all under 2.1 eV, and none of a halogen. RPA+ and CCSD(T) came no nearer than r²SCAN. The search can miss a lower form or path, which no later method would mend, and a measured barrier can include trapping or be along a harder direction.", "methods": [{"method": "r²SCAN", "program": "dft", "how": "Plane-wave PAW DFT, on the host's r²SCAN lattice, with the supercell fixed and all atoms free. Forms were relaxed from many starts and joined by climbing-image elastic bands, in r²SCAN at 420 eV, in 128 sites with one mean-value k-point. The search then went on from its low forms and hops in 432 sites with the Γ point. In all it took 150 relaxations and 166 bands in r²SCAN. r²SCAN's barrier is from single points on the deciding structures, at 520 eV with one mean-value k-point. Those runs were made earlier, and aren't among the times below.", "known_error": "It missed 20 measured barriers in covalent semiconductors by 0.11 eV on average (at worst 0.75 too low).", "doubts": ["Some of these results are doubtful; see the notes after them."], "barrier_eV": 3.29, "notes_on_the_results": {"doubts": ["r²SCAN's barrier changed by +0.37 eV from the smaller supercell to the larger, so it may not be converged in the cell's size."]}}, {"method": "HSE06", "program": "dft", "how": "r²SCAN's value, plus the change from r²SCAN to HSE06 in self-consistent single points, in 128 sites at 520 eV with one mean-value k-point.", "known_error": "It missed 20 measured barriers in covalent semiconductors by 0.14 eV on average (at worst 0.76 too low).", "doubts": ["Some of these results are doubtful; see the notes after them."], "barrier_eV": 3.29, "notes_on_the_results": {"doubts": ["r²SCAN's value in the smaller cell, where this and the later corrections are taken, differs from the larger cell's by 0.34 eV."]}}, {"method": "RPA+ on r²SCAN's orbitals", "program": "dft", "how": "r²SCAN's value, plus the change from r²SCAN to exact exchange with random-phase correlation and a local short-range correction, evaluated once on r²SCAN's orbitals. That is for the whole cell of 128 sites at 500 eV, without the cores' correlation, at the one k-point (½, ½, 0).", "known_error": "It missed 19 measured barriers in covalent semiconductors by 0.11 eV on average (at worst 0.78 too low). Another k-point moved its change by up to 0.24 eV in a test with a small gap, and by 0.03 or less in four others.", "barrier_eV": 3.24, "each_run_with_its_scf": ["21.0 minutes on 32 vCPUs, with 24 GiB", "17.2 minutes on 32 vCPUs, with 24 GiB"]}, {"method": "RPA+ on HSE06's orbitals", "program": "dft", "how": "HSE06's value, plus the change from HSE06 to exact exchange with random-phase correlation and a local short-range correction, evaluated once on HSE06's orbitals. That is for the whole cell of 128 sites at 500 eV, without the cores' correlation, at the one k-point (½, ½, 0).", "known_error": "It missed 20 measured barriers in covalent semiconductors by 0.11 eV on average (at worst 0.77 too low). Other k-points moved its change by up to 0.05 eV in five hops in Si and Ge.", "barrier_eV": 3.26, "each_run_with_its_scf": ["21.5 minutes on 32 vCPUs, with 30 GiB", "23.1 minutes on 32 vCPUs, with 30 GiB"]}, {"method": "CCSD(T) embedded in RPA+", "program": "dft", "how": "The value in RPA+ on HSE06's orbitals, plus the change when coupled cluster with singles, doubles and perturbative triples replaces it for a region around the defect, in the same cell and at the same k-point. It keeps about 8 to 11 virtual natural orbitals for each occupied one, with an MP2 correction for more. The rest of the crystal stays in RPA+.", "known_error": "It missed 20 measured barriers in covalent semiconductors by 0.11 eV on average (at worst 0.73 too low). A larger region or more virtual orbitals moved it by up to 0.03 eV in five simple closed-shell hops.", "why_null": "It wasn't run, since a region of whole shells, with all the nearest neighbours of the atoms that change, would have over about 48 occupied orbitals, the limit that was set for these machines' memory.", "barrier_eV": null}], "structures": {"about": "r²SCAN's places in the smaller cell, in Å, of the atoms near the change, at the minimum and then at the saddle, where like atoms are paired by nearness. The saddle needn't lie beside the minimum, so the arrows needn't show a single hop, and an atom's periodic image may be nearer to the guest than the place that is shown.", "unit_cell_ang": [[3.56, 0.0, 0.0], [0.0, 3.56, 0.0], [0.0, 0.0, 3.56]], "supercell_ang": [[0.0, 7.12, 7.12], [7.12, 0.0, 7.12], [7.12, 7.12, 0.0]], "atoms": ["Zr 0.00 0.00 0.00 → -0.36 0.14 -0.17", "C 2.07 0.63 0.49 → 1.04 -0.45 1.29", "C -1.12 -1.49 -0.48 → -0.57 -1.79 -0.03", "C 2.09 -0.30 -0.44 → 1.68 0.34 0.33", "C 0.94 -1.33 1.50 → 0.53 -1.70 1.03", "C 1.53 1.81 0.35 → 1.57 1.71 0.39", "C 1.57 -0.15 -1.63 → 1.88 -0.39 -1.13", "C 2.82 -1.42 -0.11 → 2.72 -1.37 -0.36", "C 2.81 0.30 1.60 → 2.81 0.40 1.49", "C 1.79 -0.45 2.40 → 1.83 -0.24 2.43", "C -0.04 -2.18 -1.27 → 0.03 -2.30 -1.23", "C -1.87 -2.20 0.53 → -1.79 -2.26 0.59", "C -0.04 -2.14 2.31 → -0.09 -2.25 2.27", "C 1.79 -2.23 0.63 → 1.76 -2.34 0.44", "C -1.86 -0.41 -1.28 → -1.94 -0.24 -1.39", "C -0.01 1.58 -1.38 → -0.12 1.64 -1.42", "C -1.00 0.66 1.60 → -1.05 0.72 1.62", "C 3.73 -0.52 0.70 → 3.63 -0.47 0.57", "C -0.94 -3.04 1.42 → -0.99 -3.18 1.48", "C 2.58 2.44 -0.45 → 2.61 2.39 -0.39", "C 2.60 0.64 -2.28 → 2.64 0.53 -2.09", "C 0.88 -3.04 -0.34 → 0.94 -3.22 -0.44", "C -1.81 1.44 0.56 → -1.87 1.51 0.59", "C -0.92 0.55 -2.18 → -1.00 0.62 -2.25", "C 0.88 0.53 3.22 → 0.88 0.60 3.25", "C -2.75 -3.07 -0.35 → -2.70 -3.04 -0.36", "C -0.91 -3.06 -2.15 → -0.92 -3.05 -2.12", "C -2.72 -1.26 -2.16 → -2.71 -1.23 -2.16", "C -0.91 2.36 -0.38 → -0.94 2.42 -0.39", "C 3.48 1.44 -1.26 → 3.51 1.42 -1.22", "C -0.04 -3.92 0.53 → -0.03 -4.03 0.53", "C 0.83 2.42 1.44 → 0.81 2.40 1.43", "C 0.83 -1.25 -2.23 → 0.85 -1.25 -2.06", "C 0.85 -3.02 3.19 → 0.85 -3.03 3.16", "C -2.70 0.52 -0.35 → -2.74 0.55 -0.38", "C 2.66 -1.29 3.26 → 2.62 -1.26 3.20", "C 2.67 -3.09 1.47 → 2.63 -3.08 1.42", "C 4.42 0.50 -0.32 → 4.42 0.50 -0.34", "C 3.55 -2.16 -1.21 → 3.56 -2.18 -1.26", "C -0.02 1.46 2.36 → -0.05 1.50 2.37", "C 3.54 1.39 2.34 → 3.54 1.44 2.26", "C -2.71 -1.25 1.42 → -2.68 -1.25 1.42", "C -0.93 -1.24 3.20 → -0.91 -1.25 3.16", "C -1.83 -3.93 -1.24 → -1.81 -3.94 -1.24", "C -3.60 -2.14 -1.25 → -3.58 -2.12 -1.25", "C -1.80 -2.15 -3.03 → -1.81 -2.13 -3.01", "C 1.75 -2.14 4.09 → 1.74 -2.13 4.07", "C 1.75 -3.92 2.31 → 1.75 -3.95 2.31", "C -0.06 -0.35 -3.09 → -0.04 -0.34 -3.00", "C 3.56 -2.19 2.36 → 3.52 -2.16 2.31", "C -3.59 -0.36 0.53 → -3.58 -0.36 0.52", "C -0.03 -0.35 4.09 → -0.02 -0.35 4.07", "C 3.48 3.20 0.51 → 3.52 3.22 0.52", "C -1.82 -0.35 2.34 → -1.83 -0.33 2.34", "C 3.51 -0.33 -3.04 → 3.52 -0.35 -3.00", "C 4.39 -1.23 -2.12 → 4.43 -1.26 -2.15", "C 4.39 2.29 1.41 → 4.40 2.30 1.40", "C -0.93 -4.82 -0.36 → -0.92 -4.86 -0.36", "C 1.74 3.23 2.32 → 1.74 3.24 2.32", "C 1.74 -2.14 -3.04 → 1.75 -2.12 -3.00", "C 0.86 -4.81 1.41 → 0.86 -4.86 1.43", "C -0.06 3.27 0.53 → -0.06 3.28 0.53", "C 2.63 2.30 3.20 → 2.63 2.32 3.18", "C 2.63 -3.02 -2.12 → 2.65 -3.05 -2.15", "C 1.74 3.30 -1.33 → 1.74 3.27 -1.29", "C 1.75 1.51 -3.12 → 1.74 1.42 -3.01", "C 0.87 2.39 -2.21 → 0.85 2.38 -2.20"]}, "run_times": ["r²SCAN single point, in the DFT code, 2 runs (129 atoms): 8 s each on 16 vCPUs (AMD EPYC).", "HSE06 single point, in the DFT code, 2 runs (129 atoms): 34 to 35 s each on 16 vCPUs (AMD EPYC).", "RPA+ single point on r²SCAN's orbitals, in the DFT code, 2 runs (129 atoms): 1,034 to 1,260 s each on 32 vCPUs (AMD EPYC).", "RPA+ single point on HSE06's orbitals, in the DFT code, 2 runs (129 atoms): 1,290 to 1,387 s each on 32 vCPUs (AMD EPYC)."]}